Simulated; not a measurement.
{"formula": "AgInGa4Te8", "space_group": "C2", "property": "lattice thermal conductivity", "of": {"temperature_K": 600}, "method": {"name": "the phonons' Boltzmann equation with three-phonon, four-phonon and isotope scattering, and wave-like tunnelling between branches, on forces from r²SCAN+rVV10", "program": "The DFT code, phono3py 4.13 and FourPhonon 1.3, with our own scripts for the force constants", "known_error": "In our test of r²SCAN near 300 K on 44 crystals that are bonded in three dimensions, it lay typically 13% above single crystals' measured values and 50% above polycrystals', and one in ten was off by a factor of 2."}, "notes": ["In and Ga are ordered here on sites with like surroundings, over which a real sample may mix them at random. The conductivity is the ordered model's. Scattering by disorder is left out, so the disordered alloy's may be several times lower, above all where it mixes unlike masses.", "The conductivity is a mean over directions, for the perfect lattice as it is at 0 K, whether or not that survives to this temperature.", "The force constants were fitted to the forces in 142 randomly displaced supercells, with Born charges found by perturbation theory with r²SCAN.", "The strongest bonds set the cubic forces' share, which says little of a loosely held atom.", "The carriers' medians are weighted by the heat that each mode carries, and that of the free path needn't be the product of the other two. These medians follow whichever modes still carry the heat, so more scattering can raise them.", "Branches are counted from the lowest at each wavevector.", "The phonons' mesh has 490 wavevectors, and a listed mode's share of the heat is that of all its equivalent wavevectors together. The modes nearest Γ also stand for the longer waves that the mesh misses, so their shares, and those of the lowest frequencies, depend on the mesh. The four-phonon rates are sampled at random, so the lifetime and share of a mode that is scattered mostly that way can be far off.", "Tunnelling between branches is in the conductivity, and is left out of the shares of the heat and of the medians.", "An element's sites are numbered in the order in which the structure lists them.", "Wavevectors q are in the reciprocal axes of the conventional cell.", "The values leave out spin–orbit coupling.", "The remaining notes are on the crystal's structure and ground state.", "r²SCAN+rVV10 puts Cu's and Ag's filled d levels too high, so such a compound's gap is typically 0.6 to 1.1 eV too narrow, and can close.", "With spin–orbit coupling a gap in r²SCAN+rVV10 is usually too narrow, so it needn't be nearer the real one than the gap without."], "structure": {"cell": {"a": 8.652, "b": 11.828, "c": 8.65, "beta": 90.25}, "sites": [["Ag", "2a", 0, 0, 0], ["In", "2b", 0, 0.5052, 0.5], ["Ga", "2a", 0, 0.5145, 0], ["Ga", "2b", 0, 0.99, 0.5], ["Ga", "4c", 0.2379, 0.7528, 0.2463], ["Te", "4c", 0.0079, 0.366, 0.2352], ["Te", "4c", 0.0204, 0.8635, 0.7429], ["Te", "4c", 0.2319, 0.1395, 0.4861], ["Te", "4c", 0.2452, 0.6398, 0.9879]], "relaxed_in": "r²SCAN+rVV10", "starting_structure": "a guess, made by putting other elements into another crystal's structure, and relaxing or resizing it with learned potentials"}, "values": {"conductivity_W_per_m_K": 1.2, "conductivity_by_axis_W_per_m_K": {"a": 1.2, "b": 1.2, "c": 1.2}, "isotopically_pure_conductivity_W_per_m_K": 1.2, "conductivity_in_100_nm_grains_W_per_m_K": 0.85, "conductivity_by_axis_within_one_100_nm_grain_W_per_m_K": {"a": 0.84, "b": 0.88, "c": 0.82}, "frequency_below_which_heat_is_carried_in_100_nm_grains_cm-1": {"50%": 28, "90%": 62}, "percent_of_heat_by_the_lowest_three_branches_in_100_nm_grains": 72, "lattice_thermal_diffusivity_mm2_per_s": 0.93, "isochoric_heat_capacity_MJ_per_m3_K": 1.3, "heat_carriers": {"median_free_path_nm": 43, "median_speed_km_per_s": 1.6, "median_lifetime_ps": 20, "percent_of_heat_capacity_that_carries_half_the_heat": 0.63}, "frequency_below_which_heat_is_carried_cm-1": {"50%": 24, "90%": 52}, "percent_of_heat_by_frequency_cm-1": {"0 to 10": 3, "10 to 20": 32, "20 to 30": 32, "30 to 40": 17, "40 to 50": 4, "50 to 60": 3, "60 to 70": 3, "over 70": 4}, "percent_of_heat_by_branch": {"1": 33, "2": 25, "3": 22, "4": 5, "5": 2, "6": 1, "7 to 42": 12}, "modes_that_carry_the_most_heat": [{"branch": 3, "at": "q = (0, 1/5, 0)", "equivalent_wavevectors": 2, "frequency_cm-1": 16, "speed_km_per_s": 2.9, "lifetime_ps": 49, "percent_of_heat": 2.7}, {"branch": 3, "at": "q = (1/7, 0, 0)", "equivalent_wavevectors": 2, "frequency_cm-1": 17, "speed_km_per_s": 3.0, "lifetime_ps": 46, "percent_of_heat": 2.6}, {"branch": 3, "at": "q = (0, 0, 1/7)", "equivalent_wavevectors": 2, "frequency_cm-1": 18, "speed_km_per_s": 3.0, "lifetime_ps": 45, "percent_of_heat": 2.6}, {"branch": 3, "at": "q = (0, 1/5, 1/7)", "equivalent_wavevectors": 4, "frequency_cm-1": 27, "speed_km_per_s": 3.1, "lifetime_ps": 20, "percent_of_heat": 2.2}, {"branch": 3, "at": "q = (1/7, 1/5, 0)", "equivalent_wavevectors": 4, "frequency_cm-1": 27, "speed_km_per_s": 3.1, "lifetime_ps": 20, "percent_of_heat": 2.1}, {"branch": 1, "at": "q = (0, 0, 1/7)", "equivalent_wavevectors": 2, "frequency_cm-1": 7, "speed_km_per_s": 1.4, "lifetime_ps": 150, "percent_of_heat": 1.8}, {"branch": 2, "at": "q = (0, 0, 1/7)", "equivalent_wavevectors": 2, "frequency_cm-1": 12, "speed_km_per_s": 2.2, "lifetime_ps": 53, "percent_of_heat": 1.7}, {"branch": 1, "at": "q = (0, 1/5, 1/7)", "equivalent_wavevectors": 4, "frequency_cm-1": 12, "speed_km_per_s": 1.5, "lifetime_ps": 68, "percent_of_heat": 1.6}], "heat_capacity_weighted_anharmonic_linewidth_percent_of_frequency": 3.1, "that_linewidth_without_four_phonon_scattering_percent": 1.9, "cubic_forces_at_classical_thermal_displacements_percent_of_harmonic": 28, "four_phonon_percent_of_heat_carrying_phonons_scattering": 21, "tunnelling_percent_of_conductivity": 9}, "ground_state": {"method": "r²SCAN+rVV10", "program": "dft", "energy_above_hull_meV_per_atom": 0, "magnetic_order": "none"}, "notes_on_the_results": {"notes": ["The conductivity would be 28% higher without four-phonon scattering, and unchanged in the relaxation-time approximation.", "Our own correction for the longest sound waves, which phono3py's mesh samples poorly, gives 14% of the conductivity.", "The grains' walls are taken to scatter every phonon. The conductivity in grains includes 0.11 W/(m K) of tunnelling, which was calculated again with the walls' scattering added to the modes' widths. The values by axis within one grain include tunnelling.", "Tunnelling isn't calculated again for the mean values without four-phonon scattering and with one isotope of each element, but is held at 0.11 W/(m K).", "By the fitted force constants, the lowest optical mode at Γ is 30 cm⁻¹, with 61% of its kinetic energy on Te (22% on Te1 and 21% on Te2), 18% on Ga (11% on Ga3) and 11% on Ag; and the lowest mode of the waves that double the cell, at q = (0, 0, 1/2), is 25 cm⁻¹, moving the atoms mostly along a, with 62% of its kinetic energy on Te (33% on Te4 and 15% on Te1), 19% on Ag and 18% on Ga. Under 40 cm⁻¹ the fit can be off by tens of cm⁻¹, and can hide a weak instability. A mode can be low because its atoms are heavy, so these shares needn't show which atom is held most loosely.", "A separate calculation of its harmonic spectrum, by frozen waves, found no imaginary mode at its own wavevectors."]}, "run_times": {"this_property": ["Drawing of randomly displaced supercells: 2 s on 4 vCPUs (AMD EPYC).", "r²SCAN+rVV10 single point, 146 runs: from 12 s (42 atoms, 4 k-points) to 98 s (70 atoms, 6 k-points) on 16 vCPUs (Intel Xeon), summing to 70 min.", "r²SCAN DFPT permittivity and Born charges with their ground state (14 atoms, 96 k-points, further k-points of its own for the field's response): 12 min on 16 vCPUs (Intel Xeon).", "phono3py and FourPhonon, phonon Boltzmann transport with three-phonon scattering and randomly sampled four-phonon processes, after a fit of force constants to given forces (14 atoms, 490 three-phonon q-points): 7.6 min on 16 vCPUs (Intel Xeon).", "Together these used 24 vCPU-hours."]}}